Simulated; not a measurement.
{"reaction": "Pt(acac)2 + Al(CH3)3 → Pt(acac)(CH3) + Al(acac)(CH3)2", "what": "Exchange of ligands in the gas: acac on Pt changes places with CH3 on the Al of Al(CH3)3.", "abbreviations": {"acac": "acetylacetonate, C5H7O2"}, "about": "One reaction of two uncharged molecules in the gas. The first is a precursor for atomic layer or chemical vapour deposition, a fragment of one or the product of its earlier exchanges, and the other a co-reactant, etchant, by-product or radical that it may meet. Such reactions run where doses overlap, and are only analogues of those on a surface. The reaction was listed by rule, so the same pair may react faster in another way, and its molecules may never have been made. Each is taken as a monomer, though some, such as BH3 and many of Al's, dimerise. Formulas show which atoms are joined, and no multiple bonds.", "method": {"program": "PySCF 2.15.1, in Gaussian basis sets with density fitting. Elements beyond Kr have scalar-relativistic core potentials, and lighter ones no relativity.", "search": "The learned potential OrbMol-v2 searched each molecule's shapes, conformers and spins. It sought the path from random guesses with the bonds half made, and by drawing the free molecules together, and followed each saddle down on both sides. Isomers of one complex are taken to interconvert freely.", "structures": "The lowest few forms of each molecule and the lowest path's saddles were relaxed in ωB97X-D3(BJ), in def2-TZVP with def2-SVP on C and H. So were that path's intermediates, and the reactants' complex and the deepest one where the potential binds them by over 34 kJ/mol, in one whole spin. That functional also gave the harmonic vibrations (by finite differences), the dipoles, the Mayer bond orders and the Hirshfeld charges, whose free atoms are spherical, spin-restricted Hartree–Fock ones.", "energies": "Single points on those structures in def2-TZVPD, with no counterpoise correction. ωB97M-V is the main method, and each molecule has the spin that is lowest in it. Open shells are unrestricted, and so is a singlet saddle, pair's complex or molecule with a partly filled d shell, where ωB97X-D3(BJ) finds that lower. Those states were tested for stability only in that functional, from which the others start. The d⁰ molecules of Cr, Ru and Os were tested too, unless a doubt says otherwise, but are taken as open shells only where all four functionals prefer that by 8 kJ/mol or more, since exact exchange favours it. Other singlet molecules are restricted and untested. r²SCAN has no exact exchange, and usually puts barriers too low. Spin–orbit coupling is left out, but for the levels of free O, OH and halogen atoms, which are from separate first-order PBE0 runs in our DFT code.", "thermal_terms": "Ideal gases at 1 bar, of rigid rotors with unscaled harmonic vibrations, each in one conformer. The entropy of modes under about 100 cm⁻¹ is damped by Grimme's formula. All the methods share these terms."}, "known_errors": ["Against measurements on small molecules, ωB97M-V missed three of our five marks. Its reaction enthalpies are off by 7 kJ/mol on average (8%) in 27 cases with no transition metal, which passed, and by 20 (24%) in 14 with one, which missed. Its 16 rates of abstraction are off threefold on average, which passed. Its 12 other rates are off twentyfold, and their changes between like cases by 106%, which missed. The worst are its only two of transition metals: Ti(NMe2)4 with NH3 is ten million times too slow, for no known reason, and Fe(CO)4 with H2, which changes spin, 20,000 times too fast. Its 20 activation energies are off by 7 kJ/mol (42%), which missed. In that order CCSD(T), which lacks that Ti case, is off by 6%, 16%, elevenfold, eightfold and 21%. Four more cases have no calculated rate. Nearly all the rates are of silanes and germanes, and none is of Mo, W, Ru, Rh or Ir, nor of an exchange between centres, a silylation, an addition to an oxo or a transfer of O.", "In 47 random cases with a rate, most of them small, a separate search from other random starts gave one over ten times higher in 1 (2%), by 300,000 times, and over ten times lower in 2.", "DFT refines only the potential's lowest saddle for a stage, unless that fails. "], "molecules": {"Pt(acac)2": {"spin": "singlet", "reacting_bonds": ["Pt–O 1.99 Å, order 0.60; summed over that group's 2 donor atoms, 1.21"], "charges_e": ["Pt +0.34"], "dipole_D": 0.0, "symmetry_number": 4}, "Al(CH3)3": {"spin": "singlet", "reacting_bonds": ["Al–C 1.96 Å, order 1.05"], "dipole_D": 0.01, "symmetry_number": 6}, "Pt(acac)(CH3)": {"spin": "singlet", "reacting_bonds": ["Pt–C 2.01 Å, order 1.01"], "charges_e": ["Pt +0.35"], "dipole_D": 2.84, "symmetry_number": 1}, "Al(acac)(CH3)2": {"spin": "singlet", "reacting_bonds": ["Al–O 1.85 Å, order 0.67; summed over that group's 2 donor atoms, 1.34"], "charges_e": ["Al +0.50"], "dipole_D": 4.59, "symmetry_number": 2}}, "of_which_zero_point_kJ_mol": 1.3, "reaction_entropy_at_298_K_J_mol_K": 29.8, "paths": [{"whole_spin": "singlet", "tries": 248, "path": "The lowest found, which DFT didn't confirm whole, so it has no rate. A lower one may exist.", "stages": [{"saddle_between": "an intermediate that of the reacting bonds has only the old Pt–O and the new Pt–C and the products' complex, by descents in DFT", "imaginary_mode_cm-1": "167i", "enthalpy_over_the_free_reactants_at_298_K_kJ_mol": {"ωB97M-V": -19.9, "PW6B95-D3(BJ)": -19.9, "PBE0-D3(BJ)": -15.7, "r²SCAN-D4": -18.0, "range": "4.2 kJ/mol, 23% of their mean size", "signs": "agree"}, "of_which_zero_point_kJ_mol": 5.9, "entropy_at_298_K_J_mol_K": -188.0, "parting": ["Pt–O 2.03 Å, order 0.51", "Al–C 2.73 Å, order 0.20"], "forming": ["Pt–C 2.04 Å, order 0.93", "Al–O 2.38 Å, order 0.29; summed over that group's 2 donor atoms, 0.32"], "other_bonds_between_the_two": ["Pt–Al 2.56 Å, order 0.52", "C–Al 2.31 Å, order 0.41"], "charge_on_the_first_reactants_atoms_e": 0.16, "structure_Å": "Pt 0.00 0.00 0.00; C -1.70 -2.91 2.75; H -1.35 -3.90 3.09; H -1.86 -2.26 3.63; H -2.68 -3.03 2.25; C -0.74 -2.24 1.81; O -1.11 -1.11 1.38; C 0.47 -2.89 1.49; H 0.64 -3.87 1.93; C 1.50 -2.38 0.69; C 2.75 -3.20 0.47; H 3.64 -2.57 0.62; H 2.79 -4.08 1.13; H 2.75 -3.55 -0.58; O 1.53 -1.26 0.08; C -2.51 3.08 -1.30; H -3.08 3.44 -0.43; H -3.13 3.18 -2.20; H -1.61 3.71 -1.38; C -2.10 1.65 -1.04; O -1.41 1.47 0.01; C -2.40 0.62 -1.95; H -2.78 0.90 -2.93; C -2.84 -0.74 -1.56; C -3.65 -0.97 -0.32; H -3.63 -2.04 -0.05; H -4.69 -0.67 -0.55; H -3.29 -0.36 0.51; O -2.57 -1.66 -2.35; Al -0.47 -0.55 -2.46; C 0.27 -2.37 -2.43; H 1.37 -2.33 -2.42; H -0.07 -2.97 -1.57; H -0.05 -2.89 -3.35; C -0.10 0.47 -4.09; H -0.22 1.56 -3.98; H -0.80 0.14 -4.88; H 0.92 0.27 -4.47; C 1.19 1.19 -1.15; H 1.87 1.67 -0.42; H 1.83 0.64 -1.86; H 0.66 1.99 -1.69"}], "lowest_complexes_found": [{"what": "the products' complex", "enthalpy_over_the_free_reactants_at_298_K_kJ_mol": {"ωB97M-V": -290.5, "PBE0-D3(BJ)": -290.1, "r²SCAN-D4": -298.4, "range": "8.3 kJ/mol, 3% of their mean size", "signs": "agree"}, "entropy_at_298_K_J_mol_K": -187.0, "parting": ["Pt–O 3.21 Å, order 0.00", "Al–C 3.29 Å, order 0.11"], "forming": ["Pt–C 2.02 Å, order 0.95", "Al–O 1.82 Å, order 0.78; summed over that group's 2 donor atoms, 1.52"], "other_bonds_between_the_two": ["Pt–Al 2.35 Å, order 0.78", "Pt–C 2.04 Å, order 0.92"], "charge_on_the_first_reactants_atoms_e": 0.06}, {"what": "the reactants' complex", "enthalpy_over_the_free_reactants_at_298_K_kJ_mol": {"ωB97M-V": -66.1, "PW6B95-D3(BJ)": -62.6, "PBE0-D3(BJ)": -57.8, "r²SCAN-D4": -58.8, "range": "8.3 kJ/mol, 14% of their mean size", "signs": "agree"}, "entropy_at_298_K_J_mol_K": -174.7, "parting": ["Pt–O 2.00 Å, order 0.56; summed over that group's 2 donor atoms, 1.02", "Al–C 1.98 Å, order 1.03"], "forming": ["Pt–C 3.33 Å, order 0.04", "Al–O 2.04 Å, order 0.34"], "charge_on_the_first_reactants_atoms_e": 0.36}]}], "doubts": ["Some of these results are doubtful; see the notes after them."], "notes_on_the_results": {"doubts": ["A complex didn't converge in PW6B95-D3(BJ).", "In DFT the singlet path stops at an intermediate, and the rest of the way wasn't followed, so a higher saddle may have been missed.", "At 100 °C and 1 bar a complex's free energy in ωB97M-V is 156 kJ/mol under both the free reactants' and the products'. So once collisions have cooled it the pair can be held there."]}, "run_times": ["search over shapes, conformers and spins, with the learned potential OrbMol-v2 (29 atoms): 145 s on 16 vCPUs (AMD EPYC).", "ωB97X-D3(BJ) relaxations and vibrations, and single points in four functionals, in PySCF, 2 runs (19 to 29 atoms): 2,664 to 3,255 s each on 16 vCPUs (AMD EPYC).", "search over shapes, conformers and spins, with the learned potential OrbMol-v2, 3 runs (13 to 23 atoms): 26 to 71 s each on 4 vCPUs (AMD EPYC, Intel Xeon).", "ωB97X-D3(BJ) relaxations and vibrations, and single points in four functionals, in PySCF (13 atoms): 320 s on 4 vCPUs (AMD EPYC).", "ωB97X-D3(BJ) relaxations and vibrations, and single points in four functionals, in PySCF, 2 runs (19 to 23 atoms): 1,598 to 2,042 s each on 8 vCPUs (AMD EPYC).", "search for a reaction's path, with the learned potential OrbMol-v2, 2 runs (42 atoms): 2,726 to 4,777 s each on 16 vCPUs (AMD EPYC).", "ωB97X-D3(BJ) saddle search and vibrations, and single points in four functionals, in PySCF (42 atoms): 26,067 s on 32 vCPUs (AMD EPYC).", "ωB97X-D3(BJ) relaxation of a complex, its vibrations, and single points in four functionals, in PySCF, 2 runs (42 atoms): 10,545 to 31,849 s each on 32 vCPUs (AMD EPYC, Intel Xeon)."]}